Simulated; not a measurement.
{"material": "I4/mcm Mo₅Si₃(100) on Fm-3m BaTe(100)", "family": "metals on semiconductors and insulators", "design": {"substrate": "BaTe", "film": "Mo5Si3", "fit": 1}, "method": "One abrupt interface between two stoichiometric slabs in vacuum, at 0 K, with the film strained to the substrate. Indices are on the axes of each space group's standard setting. Each crystal was relaxed beforehand in r²SCAN+rVV10 in VASP. The learned potential PET-MAD ranked its faces and endings, and with D3 chose the arrangement, and but for magnetic metals and some other magnets set the film's thinning and inner displacements and each slab's far face, which DFT holds as they are. r²SCAN+rVV10 in our DFT code (PAW, 480 eV, dipole correction) relaxed up to 6 Å on each side of the interface, and the same atoms of each slab alone, for up to three pairs of endings. The values are those of the pair with the highest work of separation less the cost of its two cuts, which is the potential's less what the bare slabs gain in DFT. Band edges are those of the unstrained bulk crystals in HSE06, plus any spin–orbit shift from r²SCAN in VASP, lined up by the atoms' potentials in each slab's middle, and followed to the interface along any field there.", "check_against_measurements": {"summary": "The barriers were compared with published measurements on 249 pairs, whatever face was measured and with a pair's two barriers related by its measured gap, and were 0.45 eV off for electrons and 0.53 for holes (root mean square), with the largest misses on wide gaps. Their differences between two substrates under one metal beat predicting none, though for electrons only narrowly without the gaps of over 5 eV, but those between two metals on one substrate didn't: they were 0.44 eV off against 0.38, though 70% of those measured at 0.2 eV or more had the right sign. The works were compared with those of 62 pairs, mostly from liquid drops on ceramics or glass and then raised by 28% (the median by which the solid metals' calculated surface energies exceed their liquids' measured surface tensions), and were 0.76 J/m² too high on average, most of all on nitrides, SiC and diamond, and their differences were worse than predicting none (1.04 against 0.54 J/m²). The dipole is unchecked. Where two metals' barriers were calculated to differ by 0.65 eV or more, the measured difference was typically a third of that, so a ranking of metals is the calculation's, and may not hold in real contacts. The 25 electron barriers that were calculated at 0.6 eV or less, with 1.5 eV or more for holes, were 0.5 eV too low on average. About a fifth of the library was added after this comparison: most of its magnets, ordered alloys and semimetals, every crystal of over 24 atoms, and those with Pr, Nd or a noble gas. Eleven electron barriers with those metals, seven of them Cr's, were then 0.77 eV off, or 0.43 without Cr on BN, which was 2.2 eV too low. Three more were stopped unfinished.", "properties": {"electron barrier": {"bar": "missed, with an error in a change of substrate of 0.63 eV, against a bar of 0.40 and 1.31 for predicting no change", "least_change_taken_as_resolved": "0.65 eV"}, "hole barrier": {"bar": "missed, with an error in a change of substrate of 0.80 eV, against a bar of 0.40 and 1.71 for predicting no change", "least_change_taken_as_resolved": "0.8 eV"}}, "failed": {"a barrier's change between two metals on one substrate": "an error of 0.44 eV, against a bar of 0.40 and 0.38 for predicting no change", "work of separation": "an error in a change of 1.04 J/m², against a bar of 0.45 and 0.54 for predicting no change"}}, "known_limit": "Against measurements of liquid metals on crystals with a gap, this method's works of separation did worse than predicting no change. They are those of ideal, clean faces, and can be many times the measured ones, above all on diamond, SiC and nitrides. Our DFT code often warns that a k-mesh, which is shifted off Γ, lacks the crystal's symmetry. For 107 bulk crystals with that warning, the HSE06 gaps were within 0.1 eV of VASP's. Its effect on the slabs is untested.", "warnings": ["Nothing tests how far the two crystals would react in time, or whether this interface could be grown. Other faces, endings or oxygen contents can give very different values."], "caution": "Some of these results are doubtful; see the notes after them.", "substrate": {"formula": "BaTe", "space_group": "Fm-3m", "lattice_lengths_A": [7.02, 7.02, 7.02], "face": "(100)", "cells_in_the_ending": 1, "outer_planes_before_relaxing": "BaTe, BaTe at 3.5 Å", "on_the_relaxed_bare_face": "each element's outermost atom lies at a depth of 0.0 Å for Te and 0.1 Å for Ba", "hse06_gap_eV": 2.04, "r2scan_rvv10_gap_without_spin_orbit_coupling_eV": 1.92, "spin_orbit_coupling_included": true, "bare_ionisation_energy_eV": 4.57, "bare_electron_affinity_eV": 2.53}, "film": {"formula": "Mo5Si3", "space_group": "I4/mcm", "lattice_lengths_A": [9.634, 9.634, 4.892], "face": "(100)", "cells_in_the_ending": 1, "outer_planes_before_relaxing": "Mo₂, Mo₂Si₂ at 0.7 Å, Mo₂ at 1.5 Å, Si₂ at 2.4 Å", "on_the_relaxed_bare_face": "each element's outermost atom lies at a depth of 0.0 Å for Mo and 0.2 Å for Si", "note": "The lattice lengths are the unstrained crystal's, and the bare levels the strained film's.", "bare_work_function_eV": 4.34}, "fit": "1 cell of Mo₅Si₃(100) on 2 of BaTe(100), with [001] along [011], in 49.3 Å² and 72 atoms; the film is strained by +3.1% and +1.5% in the plane and −1.2% along its normal", "values": {"electron_barrier_eV": -0.01, "hole_barrier_eV": 2.06, "work_of_separation_J_per_m2": 1.36, "shortest_distance_across_A": 2.83, "interface_dipole_eV": 1.82}, "standard_errors": {"electron_barrier_eV": 0.2, "hole_barrier_eV": 0.2, "interface_dipole_eV": 0.2}, "definitions": {"electron_barrier_eV": "The substrate's conduction edge less the Fermi level.", "hole_barrier_eV": "The Fermi level less the substrate's valence edge.", "work_of_separation_J_per_m2": "The energy to part the interface into two relaxed slabs, with the film still strained.", "shortest_distance_across_A": "The shortest distance between an atom of the substrate and one of the film.", "interface_dipole_eV": "How far joining raises the film's levels against the substrate's, from where a common vacuum level puts them.", "standard_errors": "Rough allowances for tied endings, a field in a slab, charge in r²SCAN's bands or a semimetal's gap on the k-mesh. They aren't statistical, and leave out the method's own error."}, "search": ["the learned potential PET-MAD, with D3's dispersion, relaxed 30 placings of 3 pairs of endings, and has a work of separation of 1.53 J/m² for this one", "BaTe ends, before relaxing and in one cell of its face, in BaTe, BaTe at 3.5 Å", "Mo₅Si₃ ends, before relaxing and in one cell of its face, in Mo₂, Mo₂Si₂ at 0.7 Å, Mo₂ at 1.5 Å, Si₂ at 2.4 Å"], "other_endings": ["in the same DFT with Mo₅Si₃ ending in Mo₂, Si₂ at 1.0 Å, Mo₂ at 1.9 Å, Mo₂Si₂ at 2.7 Å, which ranks 0.04 J/m² behind: electron barrier 0.89 eV, hole barrier 1.16 eV, dipole +0.75 eV and work of separation 1.08 J/m², with a bare work function of 4.16 eV for Mo₅Si₃ and Mo–Te nearest across (its joined cell's furthest atom, of Mo, moved 0.34 Å)", "in the same DFT with Mo₅Si₃ ending in Si₂, Mo₂ at 0.5 Å, Mo₂ at 1.0 Å, Si₂ at 1.6 Å, which ranks 0.37 J/m² behind: electron barrier 0.60 eV, hole barrier 1.44 eV, dipole +1.43 eV and work of separation 0.98 J/m², with a bare work function of 4.56 eV for Mo₅Si₃ and Mo–Te nearest across (its joined cell's furthest atom, of Te, moved 0.70 Å)"], "bonding": "shortest distance across 2.83 Å (Mo–Te, the film's atom first); contacts within 1.17 times their covalent radii and 0.7 Å of both atoms' shortest: Mo–Te 12.2 per nm² at 2.83–3.06 Å, Si–Ba 4.1 per nm² at 3.28 Å, Mo–Ba 6.1 per nm² at 3.42–3.43 Å", "structure": {"cell_A": [[4.964, 0.0, 0.0], [0.0, 9.928, 0.0], [0.0, 0.0, 48.0]], "symbols": "Ba Te Ba Te Ba Te Ba Te Ba Te Ba Te Ba Te Ba Te Ba Te Ba Te Ba Te Ba Te Si Si Mo Mo Mo Mo Si Si Mo Mo Mo Mo Si Si Mo Mo Si Si Mo Mo Mo Mo Si Si Mo Mo Mo Mo Si Si Mo Mo Si Si Mo Mo Mo Mo Si Si Mo Mo Mo Mo Si Si Mo Mo", "substrate_atoms": 24, "positions_from_the_learned_potential_A": [[2.49, 2.49, 7.44], [0.0, 0.0, 7.36], [0.01, 0.01, 10.84], [2.49, 2.49, 10.86], [2.48, 2.48, 14.36], [0.0, 0.0, 14.36], [0.0, 0.0, 17.87], [2.48, 2.48, 17.87], [2.49, 2.49, 21.29], [0.0, 0.05, 21.42], [0.0, 9.64, 24.87], [2.49, 2.74, 26.03], [2.49, 7.45, 7.44], [0.0, 4.97, 7.36], [0.01, 4.97, 10.84], [2.49, 7.45, 10.86], [2.48, 7.45, 14.36], [0.0, 4.96, 14.36], [0.0, 4.96, 17.87], [2.48, 7.45, 17.87], [2.49, 7.43, 21.29], [0.0, 4.91, 21.45], [0.01, 5.08, 24.98], [2.49, 7.36, 24.67], [4.95, 7.94, 40.64], [2.46, 1.23, 40.64], [0.01, 5.44, 39.95], [2.5, 3.74, 39.94], [2.48, 8.83, 39.57], [4.95, 0.35, 39.57], [2.49, 6.25, 39.23], [0.01, 2.92, 39.23], [2.49, 1.88, 38.21], [0.01, 7.3, 38.21], [1.25, 4.59, 37.53], [3.73, 4.59, 37.53], [1.24, 9.55, 37.49], [3.72, 9.55, 37.49], [2.49, 7.28, 36.82], [0.0, 1.89, 36.82], [2.48, 2.93, 35.91], [0.01, 6.25, 35.91], [2.48, 0.39, 35.38], [0.01, 8.78, 35.39], [0.0, 3.82, 34.92], [2.49, 5.35, 34.92], [0.0, 1.3, 34.36], [2.49, 7.87, 34.36], [0.0, 6.81, 33.49], [2.48, 2.36, 33.49], [3.73, 9.55, 32.77], [1.25, 9.55, 32.77], [3.73, 4.59, 32.77], [1.24, 4.58, 32.77], [0.0, 2.37, 32.08], [2.49, 6.81, 32.08], [0.01, 7.89, 31.15], [2.49, 1.28, 31.18], [0.01, 5.37, 30.65], [2.48, 3.81, 30.63], [2.49, 8.81, 30.13], [0.0, 0.35, 30.13], [2.49, 6.28, 29.69], [0.01, 2.92, 29.7], [2.49, 1.87, 28.73], [0.0, 7.3, 28.68], [1.25, 4.6, 28.16], [3.73, 4.6, 28.16], [1.25, 9.55, 27.95], [3.73, 9.56, 27.95], [2.5, 7.33, 27.48], [0.01, 1.89, 27.51]], "relaxed_positions_A": [[2.49, 2.49, 7.44], [0.0, 0.0, 7.36], [0.01, 0.01, 10.84], [2.49, 2.49, 10.86], [2.48, 2.48, 14.36], [0.0, 0.0, 14.36], [0.0, 0.0, 17.87], [2.48, 2.48, 17.87], [2.48, 2.49, 21.33], [0.0, 0.05, 21.38], [0.0, 9.64, 24.91], [2.49, 2.77, 26.04], [2.49, 7.45, 7.44], [0.0, 4.97, 7.36], [0.01, 4.97, 10.84], [2.49, 7.45, 10.86], [2.48, 7.45, 14.36], [0.0, 4.96, 14.36], [0.0, 4.96, 17.87], [2.48, 7.45, 17.87], [2.48, 7.44, 21.33], [0.0, 4.92, 21.4], [0.0, 5.11, 24.98], [2.48, 7.38, 24.66], [4.95, 7.94, 40.64], [2.46, 1.22, 40.64], [0.01, 5.43, 39.94], [2.5, 3.73, 39.94], [2.48, 8.82, 39.56], [4.95, 0.34, 39.56], [2.49, 6.24, 39.22], [0.01, 2.91, 39.23], [2.49, 1.87, 38.21], [0.01, 7.29, 38.21], [1.25, 4.58, 37.53], [3.73, 4.58, 37.53], [1.24, 9.54, 37.49], [3.72, 9.54, 37.48], [2.49, 7.27, 36.82], [0.0, 1.88, 36.82], [2.48, 2.92, 35.91], [0.01, 6.24, 35.91], [2.48, 0.38, 35.38], [0.01, 8.78, 35.38], [0.0, 3.81, 34.91], [2.49, 5.34, 34.92], [0.0, 1.29, 34.36], [2.49, 7.86, 34.36], [0.01, 6.8, 33.49], [2.48, 2.35, 33.49], [3.73, 9.54, 32.77], [1.25, 9.54, 32.77], [3.73, 4.58, 32.77], [1.24, 4.58, 32.77], [0.0, 2.36, 32.07], [2.49, 6.8, 32.09], [0.0, 7.88, 31.17], [2.49, 1.25, 31.2], [0.0, 5.38, 30.66], [2.49, 3.79, 30.64], [2.49, 8.78, 30.11], [0.0, 0.33, 30.14], [2.49, 6.25, 29.69], [0.0, 2.94, 29.69], [2.49, 1.84, 28.78], [0.0, 7.26, 28.68], [1.24, 4.61, 28.14], [3.74, 4.61, 28.14], [1.24, 9.56, 27.95], [3.74, 9.56, 27.95], [2.49, 7.36, 27.49], [0.0, 1.88, 27.55]], "largest_force_eV_per_A": 0.048}, "notes_on_the_results": {"warnings": ["The Fermi level has reached r²SCAN's own conduction band, whose carriers hold it back, so the barriers are less sure. The edges are read just behind the relaxed atoms.", "A negative barrier's size isn't reliable, since the edges were corrected after the charge had settled, and the k-mesh misses the band's extremum. It means that there is little or no barrier, and that the other is about the gap."]}, "run_times": ["structure search with the learned potential PET-MAD and D3 (72 atoms): 145 s on 16 vCPUs (AMD EPYC).", "r²SCAN+rVV10 potentials and edges of a bulk crystal in our DFT code (2 atoms): 9 s on 16 vCPUs (AMD EPYC).", "HSE06 band edges of a bulk crystal in our DFT code (2 atoms): 9 s on 16 vCPUs (AMD EPYC).", "r²SCAN+rVV10 relaxation of a slab in our DFT code, 7 runs (24 to 72 atoms): 32 to 224 s each on 16 vCPUs (AMD EPYC, Intel Xeon).", "r²SCAN+rVV10 single point of a slab in our DFT code, 7 runs (24 to 72 atoms): 42 to 405 s each on 16 vCPUs (AMD EPYC, Intel Xeon)."]}